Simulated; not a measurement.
{"series": "Single impacts of F at 5 eV on fluorinated monoclinic HfO₂(-111), with 18.3 F per nm², along the normal", "what_changes": "the aim", "about": "These values are gathered from the members' own records, and the series may have further members that aren't given here. A pair of members is compared in the methods that have both. The methods disagree on it if two put it in opposite orders, each by more than any stated margin, and it's otherwise too close to tell if one is within that margin. Signs are counted likewise. A percentage is null where the mean size is within the margin. Agreement between methods doesn't show that they're right.", "quantities": [{"quantity": "the share of its energy that the projectile takes away, in %", "methods_and_checks": ["Each value is from one trajectory of a neutral atom into a slab at rest, by Born–Oppenheimer dynamics in VASP in the functional that is named. It hasn't been checked against measurements. The periodic cells are small, which can change what leaves and the damage. Such cells were tested against much larger ones with Ar, on a learned potential. Where either cell lost an atom off its top, both lost as many in about 70%. The counts of broken bonds differed by 28% of their mean. Bonds are judged by distance."], "members": [{"member": "a point 0.1 Å from the highest Hf atom", "note": "In r²SCAN: The F stays, and once relaxed lies 1.3 Å above the host's top, bonded to 1 Hf (2.01 Å). Nothing leaves within 235 fs. Once relaxed, the slab's remaining atoms are within 0.5 Å of their places, and no bond between them is broken or new. Its own record lists a doubt.", "r²SCAN": 0.0}, {"member": "point 1 of an evenly scattered sequence", "note": "In r²SCAN: The F stays, and once relaxed lies 1.1 Å above the host's top, bonded to 2 Hf (2.09 to 2.12 Å). Nothing leaves within 238 fs. Once relaxed, the slab's remaining atoms are within 0.9 Å of their places, and no bond between them is broken or new. Its own record lists a doubt.", "r²SCAN": 0.0}]}, {"quantity": "the projectile's greatest depth beneath the host's highest atom, in Å", "methods_and_checks": ["Each value is from one trajectory of a neutral atom into a slab at rest, by Born–Oppenheimer dynamics in VASP in the functional that is named. It hasn't been checked against measurements."], "members": [{"member": "a point 0.1 Å from the highest Hf atom", "note": "Its own record lists a doubt.", "r²SCAN": -1.01}, {"member": "point 1 of an evenly scattered sequence", "note": "Its own record lists a doubt.", "r²SCAN": -0.58}]}, {"quantity": "the greatest kinetic energy of any of the slab's atoms, in eV", "methods_and_checks": ["Each value is from one trajectory of a neutral atom into a slab at rest, by Born–Oppenheimer dynamics in VASP in the functional that is named. It hasn't been checked against measurements."], "members": [{"member": "a point 0.1 Å from the highest Hf atom", "note": "Its own record lists a doubt.", "r²SCAN": 3.02}, {"member": "point 1 of an evenly scattered sequence", "note": "Its own record lists a doubt.", "r²SCAN": 1.41}]}, {"quantity": "the potential energy at the step with the greatest force on the projectile, in eV", "methods_and_checks": ["Single points in VASP on structures from one r²SCAN trajectory for each member, counted from the slab at rest and the projectile far away. All the methods share those structures, and what an impact leaves is partly chance, so their agreement doesn't make a jump between members a trend. No such energy has been checked against a measurement."], "members": [{"member": "a point 0.1 Å from the highest Hf atom", "note": "Its own record lists a doubt.", "r²SCAN": 2.34, "r²SCAN+rVV10": 2.28, "PBEsol": 1.85, "RPBE": 2.46}, {"member": "point 1 of an evenly scattered sequence", "note": "Its own record lists a doubt.", "r²SCAN": 1.18, "r²SCAN+rVV10": 1.08, "PBEsol": 0.8, "RPBE": 1.47}], "agreement": {"margin": 0.2, "all methods": {"on_each_member's_sign": {"agree": 2, "disagree": 0}, "on_each_pair's_order": {"agree": 1, "disagree": 0}}, "r²SCAN+rVV10 against r²SCAN": {"on_each_member's_sign": {"agree": 2, "disagree": 0}, "on_each_pair's_order": {"agree": 1, "disagree": 0}, "mean_difference": -0.08, "mean_absolute_difference_as_percent_of_the_mean_size": 4.5, "mean_absolute_difference_in_changes_between_members_as_percent_of_their_mean_size": 3.4}, "PBEsol against r²SCAN": {"on_each_member's_sign": {"agree": 2, "disagree": 0}, "on_each_pair's_order": {"agree": 1, "disagree": 0}, "mean_difference": -0.435, "mean_absolute_difference_as_percent_of_the_mean_size": 24.7, "mean_absolute_difference_in_changes_between_members_as_percent_of_their_mean_size": 9.5}, "RPBE against r²SCAN": {"on_each_member's_sign": {"agree": 2, "disagree": 0}, "on_each_pair's_order": {"agree": 1, "disagree": 0}, "mean_difference": 0.205, "mean_absolute_difference_as_percent_of_the_mean_size": 11.6, "mean_absolute_difference_in_changes_between_members_as_percent_of_their_mean_size": 14.7}}}, {"quantity": "the lasting energy of the relaxed slab and of all that left it, in eV", "methods_and_checks": ["Single points in VASP on structures from one r²SCAN trajectory for each member, counted from the slab at rest and the projectile far away. All the methods share those structures, and what an impact leaves is partly chance, so their agreement doesn't make a jump between members a trend. No such energy has been checked against a measurement. The periodic cells are small, which can change what leaves and the damage. Such cells were tested against much larger ones with Ar, on a learned potential. Where either cell lost an atom off its top, both lost as many in about 70%. The counts of broken bonds differed by 28% of their mean. Bonds are judged by distance."], "members": [{"member": "a point 0.1 Å from the highest Hf atom", "note": "Its own record lists a doubt.", "r²SCAN": -0.92, "r²SCAN+rVV10": -1.04, "PBEsol": -1.3, "RPBE": -0.62}, {"member": "point 1 of an evenly scattered sequence", "note": "Its own record lists a doubt.", "r²SCAN": -1.0, "r²SCAN+rVV10": -1.14, "PBEsol": -1.32, "RPBE": -0.6}], "agreement": {"margin": 0.3, "all methods": {"on_each_member's_sign": {"agree": 2, "disagree": 0}, "on_each_pair's_order": {"agree": 0, "disagree": 0, "too_close_to_tell": 1}}, "r²SCAN+rVV10 against r²SCAN": {"on_each_member's_sign": {"agree": 2, "disagree": 0}, "on_each_pair's_order": {"agree": 0, "disagree": 0, "too_close_to_tell": 1}, "mean_difference": -0.13, "mean_absolute_difference_as_percent_of_the_mean_size": 13.5, "mean_absolute_difference_in_changes_between_members_as_percent_of_their_mean_size": null}, "PBEsol against r²SCAN": {"on_each_member's_sign": {"agree": 2, "disagree": 0}, "on_each_pair's_order": {"agree": 0, "disagree": 0, "too_close_to_tell": 1}, "mean_difference": -0.35, "mean_absolute_difference_as_percent_of_the_mean_size": 36.5, "mean_absolute_difference_in_changes_between_members_as_percent_of_their_mean_size": null}, "RPBE against r²SCAN": {"on_each_member's_sign": {"agree": 2, "disagree": 0}, "on_each_pair's_order": {"agree": 0, "disagree": 0, "too_close_to_tell": 1}, "mean_difference": 0.35, "mean_absolute_difference_as_percent_of_the_mean_size": 36.5, "mean_absolute_difference_in_changes_between_members_as_percent_of_their_mean_size": null}}}]}